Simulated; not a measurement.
{"material": "P6₃/mcm Ti₅Si₃(10-11) on P31c Si₃N₄(10-10)", "family": "metals on semiconductors and insulators", "design": {"substrate": "Si3N4 P31c", "film": "Ti5Si3", "fit": 1}, "method": "One abrupt interface between two stoichiometric slabs in vacuum, at 0 K, with the film strained to the substrate. Indices are on the axes of each space group's standard setting. Each crystal was relaxed beforehand in r²SCAN+rVV10 in VASP. The learned potential PET-MAD ranked its faces and endings, and with D3 chose the arrangement, and but for magnetic metals and some other magnets set the film's thinning and inner displacements and each slab's far face, which DFT holds as they are. r²SCAN+rVV10 in our DFT code (PAW, 480 eV, dipole correction) relaxed up to 6 Å on each side of the interface, and the same atoms of each slab alone, for up to three pairs of endings. The values are those of the pair with the highest work of separation less the cost of its two cuts, which is the potential's less what the bare slabs gain in DFT. Band edges are those of the unstrained bulk crystals in HSE06, plus any spin–orbit shift from r²SCAN in VASP, lined up by the atoms' potentials in each slab's middle, and followed to the interface along any field there.", "check_against_measurements": {"summary": "The barriers were compared with published measurements on 249 pairs, whatever face was measured and with a pair's two barriers related by its measured gap, and were 0.45 eV off for electrons and 0.53 for holes (root mean square), with the largest misses on wide gaps. Their differences between two substrates under one metal beat predicting none, though for electrons only narrowly without the gaps of over 5 eV, but those between two metals on one substrate didn't: they were 0.44 eV off against 0.38, though 70% of those measured at 0.2 eV or more had the right sign. The works were compared with those of 62 pairs, mostly from liquid drops on ceramics or glass and then raised by 28% (the median by which the solid metals' calculated surface energies exceed their liquids' measured surface tensions), and were 0.76 J/m² too high on average, most of all on nitrides, SiC and diamond, and their differences were worse than predicting none (1.04 against 0.54 J/m²). The dipole is unchecked. Where two metals' barriers were calculated to differ by 0.65 eV or more, the measured difference was typically a third of that, so a ranking of metals is the calculation's, and may not hold in real contacts. The 25 electron barriers that were calculated at 0.6 eV or less, with 1.5 eV or more for holes, were 0.5 eV too low on average. About a fifth of the library was added after this comparison: most of its magnets, ordered alloys and semimetals, every crystal of over 24 atoms, and those with Pr, Nd or a noble gas. Eleven electron barriers with those metals, seven of them Cr's, were then 0.77 eV off, or 0.43 without Cr on BN, which was 2.2 eV too low. Three more were stopped unfinished.", "properties": {"electron barrier": {"bar": "missed, with an error in a change of substrate of 0.63 eV, against a bar of 0.40 and 1.31 for predicting no change", "least_change_taken_as_resolved": "0.65 eV"}, "hole barrier": {"bar": "missed, with an error in a change of substrate of 0.80 eV, against a bar of 0.40 and 1.71 for predicting no change", "least_change_taken_as_resolved": "0.8 eV"}}, "failed": {"a barrier's change between two metals on one substrate": "an error of 0.44 eV, against a bar of 0.40 and 0.38 for predicting no change", "work of separation": "an error in a change of 1.04 J/m², against a bar of 0.45 and 0.54 for predicting no change"}}, "known_limit": "Against measurements of liquid metals on crystals with a gap, this method's works of separation did worse than predicting no change. They are those of ideal, clean faces, and can be many times the measured ones, above all on diamond, SiC and nitrides.", "warnings": ["Only those faces of Si₃N₄ that have small cells were tried, so it may have one of lower energy.", "Nothing tests how far the two crystals would react in time, or whether this interface could be grown. Other faces, endings or oxygen contents can give very different values."], "caution": "Some of these results are doubtful; see the notes after them.", "substrate": {"formula": "Si3N4", "space_group": "P31c", "lattice_lengths_A": [7.744, 7.744, 5.614], "face": "(10-10)", "cells_in_the_ending": 1, "outer_planes_before_relaxing": "Si, SiN at 0.7 Å, N₄ at 1.2 Å, Si at 1.7 Å (the cut goes through a plane of Si₂, and leaves it partly filled, with Si)", "on_the_relaxed_bare_face": "each element's outermost atom lies at a depth of 0.0 Å for Si and 0.1 Å for N", "hse06_gap_eV": 6.14, "r2scan_rvv10_gap_without_spin_orbit_coupling_eV": 5.31, "spin_orbit_coupling_included": false, "bare_ionisation_energy_eV": 6.67, "bare_electron_affinity_eV": 0.52}, "film": {"formula": "Ti5Si3", "space_group": "P6_3/mcm", "lattice_lengths_A": [7.44, 7.44, 5.104], "face": "(10-11)", "cells_in_the_ending": 1, "outer_planes_before_relaxing": "Ti₂, TiSi at 0.6 Å, TiSi at 1.0 Å, TiSi at 1.4 Å", "on_the_relaxed_bare_face": "each element's outermost atom lies at a depth of 0.0 Å for Ti and 0.3 Å for Si", "note": "The lattice lengths are the unstrained crystal's, and the bare levels the strained film's.", "bare_work_function_eV": 3.68}, "fit": "2 cells of Ti₅Si₃(10-11) on 3 of Si₃N₄(10-10), with [1-210] along [1-210], in 130.4 Å² and 348 atoms; the film is strained by +4.1% and +2.4% in the plane and −1.8% along its normal", "values": {"electron_barrier_eV": 3.77, "hole_barrier_eV": 2.38, "work_of_separation_J_per_m2": 2.96, "shortest_distance_across_A": 1.94, "interface_dipole_eV": -0.61}, "standard_errors": {"work_of_separation_J_per_m2": 0.11, "electron_barrier_eV": 0.04, "hole_barrier_eV": 0.04, "interface_dipole_eV": 0.92, "shortest_distance_across_A": 0.08}, "definitions": {"electron_barrier_eV": "The substrate's conduction edge less the Fermi level.", "hole_barrier_eV": "The Fermi level less the substrate's valence edge.", "work_of_separation_J_per_m2": "The energy to part the interface into two relaxed slabs, with the film still strained.", "shortest_distance_across_A": "The shortest distance between an atom of the substrate and one of the film.", "interface_dipole_eV": "How far joining raises the film's levels against the substrate's, from where a common vacuum level puts them.", "standard_errors": "Rough allowances for tied endings, a field in a slab, charge in r²SCAN's bands or a semimetal's gap on the k-mesh. They aren't statistical, and leave out the method's own error."}, "search": ["the learned potential PET-MAD, with D3's dispersion, relaxed 120 placings of 6 pairs of endings, and has a work of separation of 3.23 J/m² for this one", "Si₃N₄ ends, before relaxing and in one cell of its face, in Si, SiN at 0.7 Å, N₄ at 1.2 Å, Si at 1.7 Å (the cut goes through a plane of Si₂, and leaves it partly filled, with Si)", "Ti₅Si₃ ends, before relaxing and in one cell of its face, in Ti₂, TiSi at 0.6 Å, TiSi at 1.0 Å, TiSi at 1.4 Å"], "other_endings": ["in the same DFT with Si₃N₄ ending in N₂, Si₂N at 0.5 Å, Si at 1.1 Å, Si at 1.7 Å (the cut goes through a plane of N₄, and leaves it partly filled, with N₂), which ranks 0.02 J/m² behind: electron barrier 3.84 eV, hole barrier 2.30 eV, dipole −2.46 eV and work of separation 3.17 J/m², with a bare ionisation energy of 8.43 eV for Si₃N₄ and Si–N nearest across (its joined cell's furthest atom, of Si, moved 0.93 Å; less sure, for a rearranged bare slab)", "in the same DFT with Ti₅Si₃ ending in Ti, TiSi at 0.6 Å, TiSi at 1.0 Å, TiSi at 1.4 Å (the cut goes through a plane of Ti₂, and leaves it partly filled, with Ti), which ranks 0.13 J/m² behind: electron barrier 3.58 eV, hole barrier 2.56 eV, dipole −0.44 eV and work of separation 2.82 J/m², with a bare work function of 3.66 eV for Ti₅Si₃ and Ti–N nearest across (its joined cell's furthest atom, of Si, moved 2.02 Å; less sure, for states deep in a bare slab's gap and a rearranged joined cell)", "another pair of endings ties with the first, in this ranking or in the potential's alone, so its values could have come first"], "bonding": "shortest distance across 1.94 Å (Ti–N, the film's atom first); contacts within 1.17 times their covalent radii and 0.7 Å of both atoms' shortest: Ti–N 12.3 per nm² at 1.94–2.59 Å, Si–Si 2.3 per nm² at 2.27–2.53 Å, Ti–Si 10.7 per nm² at 2.38–3.00 Å", "structure": {"cell_A": [[0.0, 7.744, 0.0], [-16.841, 0.0, 0.0], [0.0, 0.0, 44.8]], "symbols": "Si Si N N N N N Si Si Si Si N N N N N N Si Si Si Si N N N N N Si Si Si Si N N N N N Si Si Si Si N N N N N N Si Si Si Si N N N N N Si Si Si Si N N N N N Si Si Si Si N N N N N N Si Si Si Si N N N N N Si Si Si Si N N N N N Si Si Si Si N N N N N N Si Si Si Si N N N N N Si Si Si Si N N N N N Si Si Si Si N N N N N N Si Si Si Si N N N N N Si Si Si Si N N N N N Si Si Si Si N N N N N N Si Si Si Si N N N N N Si Si Si Si N N N N N Si Si Si Si N N N N N N Si Si Si Si N N N N N Si Si Si Si N N N N N Si Si Si Si N N N N N N Si Si Si Si N N N N N Si Si Si Si N N N N N Si Si Si Si N N N N N N Si Si Si Si N N N N N Si Si Si Ti Ti Si Ti Si Ti Ti Si Ti Ti Si Ti Si Ti Ti Si Ti Ti Si Ti Si Ti Ti Si Ti Ti Si Ti Si Ti Ti Si Ti Ti Si Ti Si Ti Ti Si Ti Ti Si Ti Si Ti Ti Si Ti Ti Si Ti Si Ti Ti Si Ti Ti Si Ti Si Ti Ti Si Ti Ti Si Ti Si Ti Ti Si Ti Ti Si Ti Si Ti Ti Si Ti Ti Si Ti Si Ti Ti Si Ti Ti Si Ti Si Ti Ti", "substrate_atoms": 252, "positions_from_the_learned_potential_A": [[-5.66, 0.75, 6.94], [-8.59, 2.34, 7.57], [-9.63, 1.05, 7.08], [-6.95, 1.63, 7.41], [-9.04, 3.83, 7.22], [-11.15, 6.88, 7.43], [-8.28, 6.31, 7.79], [-9.55, 7.31, 8.04], [-6.77, 6.42, 8.55], [-6.82, 1.58, 9.23], [-8.57, 4.72, 8.53], [-6.88, 4.86, 9.23], [-8.33, 2.3, 9.38], [-9.64, 7.73, 9.71], [-6.77, 7.7, 9.73], [-11.06, 2.43, 9.72], [-9.76, 4.97, 9.85], [-5.64, 4.11, 10.16], [-9.63, 1.61, 10.24], [-9.61, 6.41, 10.8], [-6.79, 7.4, 11.4], [-11.0, 6.51, 11.82], [-8.21, 6.5, 11.8], [-5.93, 3.87, 11.89], [-9.7, 1.69, 11.97], [-6.89, 1.16, 12.27], [-5.61, 2.3, 12.54], [-5.61, 5.22, 12.93], [-8.42, 1.35, 13.09], [-8.42, 6.17, 13.48], [-9.7, 5.03, 13.75], [-6.89, 5.56, 14.05], [-8.74, 7.74, 14.13], [-11.01, 2.66, 14.23], [-8.2, 2.63, 14.25], [-9.59, 3.56, 14.66], [-6.78, 2.56, 15.24], [-6.78, 5.5, 15.78], [-8.42, 0.22, 15.81], [-6.89, 1.03, 16.06], [-8.2, 6.32, 16.34], [-9.58, 3.87, 16.36], [-6.78, 3.87, 16.36], [-11.01, 6.32, 16.38], [-9.7, 1.03, 16.67], [-5.61, 0.22, 16.91], [-9.59, 5.5, 16.94], [-9.59, 2.56, 17.48], [-6.78, 3.56, 18.06], [-11.01, 2.63, 18.47], [-8.2, 2.66, 18.5], [-5.93, 0.0, 18.6], [-9.7, 5.56, 18.67], [-6.89, 5.03, 18.98], [-5.61, 6.17, 19.25], [-5.61, 1.35, 19.63], [-8.42, 5.22, 19.8], [-8.42, 2.3, 20.18], [-9.7, 1.16, 20.45], [-6.89, 1.67, 20.75], [-8.75, 3.88, 20.83], [-11.01, 6.52, 20.93], [-8.18, 6.5, 20.93], [-9.58, 7.41, 21.33], [-6.77, 6.43, 21.93], [-6.76, 1.61, 22.48], [-8.4, 4.09, 22.5], [-6.9, 4.92, 22.78], [-8.2, 2.44, 22.99], [-9.59, 7.71, 23.01], [-6.75, 7.72, 23.07], [-11.01, 2.51, 22.99], [-9.65, 4.9, 23.39], [-5.68, 4.1, 23.69], [-9.61, 1.61, 23.46], [-9.62, 6.43, 24.19], [-6.69, 7.29, 24.76], [-11.01, 6.49, 25.21], [-8.3, 6.73, 25.28], [-6.35, 3.75, 25.26], [-9.7, 1.58, 25.17], [-6.89, 1.01, 25.67], [-5.74, 2.28, 26.0], [-8.58, 0.67, 26.03], [-0.04, 0.75, 6.94], [-2.97, 2.34, 7.57], [-4.02, 1.05, 7.08], [-1.34, 1.63, 7.41], [-3.43, 3.83, 7.22], [-5.53, 6.88, 7.43], [-2.66, 6.31, 7.79], [-3.93, 7.31, 8.04], [-1.16, 6.42, 8.55], [-1.21, 1.58, 9.23], [-2.96, 4.72, 8.53], [-1.27, 4.86, 9.23], [-2.72, 2.3, 9.38], [-4.03, 7.73, 9.71], [-1.15, 7.7, 9.73], [-5.45, 2.43, 9.72], [-4.15, 4.97, 9.85], [-0.03, 4.11, 10.16], [-4.01, 1.61, 10.24], [-4.0, 6.41, 10.8], [-1.17, 7.4, 11.4], [-5.39, 6.51, 11.82], [-2.6, 6.5, 11.8], [-0.32, 3.87, 11.89], [-4.08, 1.69, 11.97], [-1.28, 1.16, 12.27], [-0.0, 2.3, 12.54], [-0.0, 5.22, 12.93], [-2.81, 1.35, 13.09], [-2.81, 6.17, 13.48], [-4.08, 5.03, 13.75], [-1.28, 5.56, 14.05], [-3.12, 7.74, 14.13], [-5.4, 2.66, 14.23], [-2.59, 2.63, 14.25], [-3.97, 3.56, 14.66], [-1.17, 2.56, 15.24], [-1.17, 5.5, 15.78], [-2.81, 0.22, 15.81], [-1.28, 1.03, 16.06], [-2.59, 6.32, 16.34], [-3.97, 3.87, 16.36], [-1.16, 3.87, 16.36], [-5.4, 6.32, 16.38], [-4.08, 1.03, 16.67], [-0.0, 0.22, 16.91], [-3.97, 5.5, 16.94], [-3.97, 2.56, 17.48], [-1.17, 3.56, 18.06], [-5.4, 2.63, 18.47], [-2.59, 2.66, 18.5], [-0.32, 0.0, 18.6], [-4.08, 5.56, 18.67], [-1.28, 5.03, 18.98], [-0.0, 6.17, 19.25], [-0.0, 1.35, 19.63], [-2.81, 5.22, 19.8], [-2.81, 2.3, 20.18], [-4.08, 1.16, 20.45], [-1.28, 1.68, 20.76], [-3.12, 3.88, 20.84], [-5.38, 6.53, 20.94], [-2.59, 6.51, 20.95], [-3.97, 7.44, 21.36], [-1.17, 6.45, 21.93], [-1.17, 1.64, 22.49], [-2.82, 4.11, 22.53], [-1.28, 4.94, 22.78], [-2.57, 2.48, 23.07], [-3.97, 0.04, 23.06], [-1.17, 7.74, 23.07], [-5.4, 2.48, 23.07], [-4.09, 4.88, 23.43], [-16.8, 4.18, 23.59], [-3.97, 1.68, 23.63], [-3.98, 6.47, 24.17], [-1.25, 7.35, 24.76], [-5.32, 6.43, 25.21], [-2.74, 6.7, 25.34], [-0.27, 3.98, 25.26], [-4.08, 1.94, 25.38], [-1.2, 1.12, 25.6], [-0.05, 2.39, 25.7], [-3.36, 3.34, 26.41], [-11.27, 0.75, 6.94], [-14.2, 2.34, 7.57], [-15.24, 1.05, 7.08], [-12.57, 1.63, 7.41], [-14.65, 3.83, 7.22], [-16.76, 6.88, 7.43], [-13.89, 6.31, 7.79], [-15.16, 7.31, 8.04], [-12.39, 6.42, 8.55], [-12.43, 1.58, 9.23], [-14.18, 4.72, 8.53], [-12.49, 4.86, 9.23], [-13.95, 2.3, 9.38], [-15.26, 7.73, 9.71], [-12.38, 7.7, 9.73], [-16.67, 2.43, 9.72], [-15.37, 4.97, 9.85], [-11.26, 4.11, 10.16], [-15.24, 1.61, 10.24], [-15.22, 6.41, 10.8], [-12.4, 7.4, 11.4], [-16.62, 6.51, 11.82], [-13.82, 6.5, 11.8], [-11.54, 3.87, 11.89], [-15.31, 1.69, 11.97], [-12.5, 1.16, 12.27], [-11.23, 2.3, 12.54], [-11.23, 5.22, 12.93], [-14.04, 1.35, 13.09], [-14.04, 6.17, 13.48], [-15.31, 5.03, 13.75], [-12.5, 5.56, 14.05], [-14.35, 7.74, 14.13], [-16.62, 2.66, 14.23], [-13.82, 2.63, 14.25], [-15.2, 3.56, 14.66], [-12.39, 2.56, 15.24], [-12.39, 5.5, 15.78], [-14.04, 0.22, 15.81], [-12.5, 1.03, 16.06], [-13.82, 6.32, 16.34], [-15.2, 3.87, 16.36], [-12.39, 3.87, 16.36], [-16.62, 6.32, 16.38], [-15.31, 1.03, 16.67], [-11.23, 0.22, 16.91], [-15.2, 5.5, 16.94], [-15.2, 2.56, 17.48], [-12.39, 3.56, 18.06], [-16.62, 2.63, 18.47], [-13.82, 2.66, 18.5], [-11.54, 0.0, 18.6], [-15.31, 5.56, 18.67], [-12.5, 5.03, 18.98], [-11.23, 6.17, 19.25], [-11.23, 1.35, 19.63], [-14.04, 5.22, 19.8], [-14.04, 2.3, 20.18], [-15.31, 1.16, 20.45], [-12.51, 1.68, 20.75], [-14.35, 3.88, 20.86], [-16.61, 6.53, 20.93], [-13.8, 6.49, 20.97], [-15.19, 7.42, 21.36], [-12.38, 6.45, 21.97], [-12.4, 1.65, 22.48], [-14.01, 4.14, 22.54], [-12.49, 4.94, 22.84], [-13.81, 2.48, 23.06], [-15.2, 0.0, 23.05], [-12.38, 0.03, 23.09], [-16.63, 2.51, 23.05], [-15.25, 4.98, 23.45], [-11.18, 4.11, 23.64], [-15.22, 1.64, 23.53], [-15.2, 6.52, 24.31], [-12.32, 7.46, 24.8], [-16.62, 6.58, 25.31], [-13.89, 6.96, 25.43], [-11.35, 3.87, 25.34], [-15.37, 1.65, 25.27], [-12.39, 1.24, 25.68], [-11.04, 2.32, 25.94], [-14.08, 1.04, 26.22], [-10.04, 3.12, 37.71], [-7.74, 4.76, 37.86], [-13.89, 6.85, 37.35], [-13.66, 1.67, 37.62], [-11.09, 0.84, 37.36], [-8.91, 7.19, 37.1], [-8.16, 1.85, 36.42], [-12.41, 3.78, 36.58], [-11.76, 6.33, 36.06], [-9.47, 4.87, 36.0], [-6.88, 6.67, 35.69], [-6.99, 3.98, 35.54], [-12.78, 0.92, 35.29], [-10.55, 2.45, 35.28], [-9.88, 7.73, 34.62], [-14.08, 5.77, 34.66], [-13.35, 3.28, 34.11], [-11.12, 4.8, 34.03], [-8.62, 2.93, 33.63], [-8.57, 5.67, 33.69], [-6.02, 4.83, 33.3], [-12.24, 7.15, 33.24], [-7.31, 7.73, 32.73], [-11.55, 1.9, 32.67], [-6.6, 2.5, 32.17], [-12.79, 4.81, 31.98], [-10.24, 6.69, 31.67], [-10.24, 3.98, 31.7], [-7.74, 4.87, 31.39], [-13.94, 2.47, 31.26], [-8.99, 1.9, 30.77], [-13.2, 0.0, 30.59], [-8.21, 7.2, 30.16], [-6.04, 1.0, 30.18], [-11.86, 3.0, 29.87], [-12.04, 5.64, 29.49], [-9.47, 4.9, 29.28], [-7.25, 3.35, 29.43], [-6.35, 5.84, 28.87], [-10.48, 7.69, 28.96], [-9.84, 2.5, 28.15], [-7.48, 1.13, 28.08], [-13.81, 6.56, 27.63], [-13.4, 3.94, 27.83], [-11.19, 5.17, 26.77], [-8.49, 6.5, 27.55], [-12.31, 1.32, 27.93], [-7.48, 4.11, 26.83], [-1.62, 6.99, 37.71], [-16.16, 0.89, 37.86], [-5.47, 2.98, 37.35], [-5.24, 5.54, 37.62], [-2.67, 4.71, 37.36], [-0.49, 3.32, 37.1], [-16.58, 5.73, 36.42], [-3.99, 7.65, 36.58], [-3.34, 2.46, 36.06], [-1.05, 1.0, 36.0], [-15.3, 2.8, 35.69], [-15.41, 0.1, 35.54], [-4.36, 4.8, 35.29], [-2.13, 6.32, 35.28], [-1.46, 3.86, 34.62], [-5.65, 1.9, 34.66], [-4.93, 7.16, 34.11], [-2.7, 0.93, 34.03], [-0.2, 6.8, 33.63], [-0.15, 1.8, 33.69], [-14.44, 0.96, 33.3], [-3.82, 3.28, 33.24], [-15.73, 3.86, 32.73], [-3.13, 5.77, 32.67], [-15.0, 6.31, 32.09], [-4.36, 0.95, 32.09], [-1.82, 2.77, 31.74], [-1.84, 0.05, 31.74], [-16.13, 0.88, 31.39], [-5.48, 6.38, 31.33], [-0.63, 5.7, 30.77], [-4.73, 3.88, 30.8], [-16.69, 3.22, 30.23], [-14.58, 4.78, 29.95], [-3.49, 6.74, 29.78], [-3.49, 1.72, 29.74], [-1.04, 0.86, 29.45], [-15.7, 7.04, 29.27], [-14.77, 1.75, 28.81], [-2.26, 3.84, 28.78], [-1.55, 6.35, 28.19], [-16.61, 4.97, 26.93], [-5.1, 3.15, 28.28], [-5.0, 0.22, 28.02], [-2.69, 0.92, 27.01], [-0.25, 2.58, 27.96], [-4.09, 5.89, 26.76], [-16.6, 0.14, 26.96]], "relaxed_positions_A": [[-5.66, 0.75, 6.94], [-8.59, 2.34, 7.57], [-9.63, 1.05, 7.08], [-6.95, 1.63, 7.41], [-9.04, 3.83, 7.22], [-11.15, 6.88, 7.43], [-8.28, 6.31, 7.79], [-9.55, 7.31, 8.04], [-6.77, 6.42, 8.55], [-6.82, 1.58, 9.23], [-8.57, 4.72, 8.53], [-6.88, 4.86, 9.23], [-8.33, 2.3, 9.38], [-9.64, 7.73, 9.71], [-6.77, 7.7, 9.73], [-11.06, 2.43, 9.72], [-9.76, 4.97, 9.85], [-5.64, 4.11, 10.16], [-9.63, 1.61, 10.24], [-9.61, 6.41, 10.8], [-6.79, 7.4, 11.4], [-11.0, 6.51, 11.82], [-8.21, 6.5, 11.8], [-5.93, 3.87, 11.89], [-9.7, 1.69, 11.97], [-6.89, 1.16, 12.27], [-5.61, 2.3, 12.54], [-5.61, 5.22, 12.93], [-8.42, 1.35, 13.09], [-8.42, 6.17, 13.48], [-9.7, 5.03, 13.75], [-6.89, 5.56, 14.05], [-8.74, 7.74, 14.13], [-11.01, 2.66, 14.23], [-8.2, 2.63, 14.25], [-9.59, 3.56, 14.66], [-6.78, 2.56, 15.24], [-6.78, 5.5, 15.78], [-8.42, 0.22, 15.81], [-6.89, 1.03, 16.06], [-8.2, 6.32, 16.34], [-9.58, 3.87, 16.36], [-6.78, 3.87, 16.36], [-11.01, 6.32, 16.38], [-9.7, 1.03, 16.67], [-5.61, 0.22, 16.91], [-9.59, 5.5, 16.94], [-9.59, 2.56, 17.48], [-6.78, 3.56, 18.06], [-11.01, 2.63, 18.47], [-8.2, 2.66, 18.5], [-5.93, 0.0, 18.6], [-9.7, 5.56, 18.67], [-6.89, 5.03, 18.98], [-5.61, 6.17, 19.25], [-5.61, 1.35, 19.63], [-8.42, 5.22, 19.8], [-8.42, 2.3, 20.18], [-9.7, 1.16, 20.45], [-6.89, 1.68, 20.75], [-8.74, 3.88, 20.83], [-11.02, 6.52, 20.93], [-8.19, 6.51, 20.93], [-9.59, 7.41, 21.34], [-6.78, 6.43, 21.94], [-6.77, 1.62, 22.49], [-8.41, 4.1, 22.51], [-6.9, 4.92, 22.77], [-8.21, 2.44, 22.99], [-9.61, 7.71, 23.01], [-6.75, 7.73, 23.07], [-11.01, 2.5, 23.01], [-9.66, 4.91, 23.39], [-5.69, 4.1, 23.7], [-9.61, 1.6, 23.49], [-9.63, 6.44, 24.22], [-6.69, 7.31, 24.76], [-11.01, 6.46, 25.25], [-8.29, 6.76, 25.24], [-6.37, 3.75, 25.27], [-9.71, 1.52, 25.2], [-6.85, 1.0, 25.71], [-5.71, 2.29, 26.03], [-8.55, 0.65, 26.07], [-0.04, 0.75, 6.94], [-2.97, 2.34, 7.57], [-4.02, 1.05, 7.08], [-1.34, 1.63, 7.41], [-3.43, 3.83, 7.22], [-5.53, 6.88, 7.43], [-2.66, 6.31, 7.79], [-3.93, 7.31, 8.04], [-1.16, 6.42, 8.55], [-1.21, 1.58, 9.23], [-2.96, 4.72, 8.53], [-1.27, 4.86, 9.23], [-2.72, 2.3, 9.38], [-4.03, 7.73, 9.71], [-1.15, 7.7, 9.73], [-5.45, 2.43, 9.72], [-4.15, 4.97, 9.85], [-0.03, 4.11, 10.16], [-4.01, 1.61, 10.24], [-4.0, 6.41, 10.8], [-1.17, 7.4, 11.4], [-5.39, 6.51, 11.82], [-2.6, 6.5, 11.8], [-0.32, 3.87, 11.89], [-4.08, 1.69, 11.97], [-1.28, 1.16, 12.27], [-0.0, 2.3, 12.54], [-0.0, 5.22, 12.93], [-2.81, 1.35, 13.09], [-2.81, 6.17, 13.48], [-4.08, 5.03, 13.75], [-1.28, 5.56, 14.05], [-3.12, 7.74, 14.13], [-5.4, 2.66, 14.23], [-2.59, 2.63, 14.25], [-3.97, 3.56, 14.66], [-1.17, 2.56, 15.24], [-1.17, 5.5, 15.78], [-2.81, 0.22, 15.81], [-1.28, 1.03, 16.06], [-2.59, 6.32, 16.34], [-3.97, 3.87, 16.36], [-1.16, 3.87, 16.36], [-5.4, 6.32, 16.38], [-4.08, 1.03, 16.67], [-0.0, 0.22, 16.91], [-3.97, 5.5, 16.94], [-3.97, 2.56, 17.48], [-1.17, 3.56, 18.06], [-5.4, 2.63, 18.47], [-2.59, 2.66, 18.5], [-0.32, 0.0, 18.6], [-4.08, 5.56, 18.67], [-1.28, 5.03, 18.98], [-0.0, 6.17, 19.25], [-0.0, 1.35, 19.63], [-2.81, 5.22, 19.8], [-2.81, 2.3, 20.18], [-4.08, 1.16, 20.45], [-1.28, 1.68, 20.76], [-3.11, 3.88, 20.84], [-5.39, 6.53, 20.93], [-2.6, 6.51, 20.95], [-3.98, 7.44, 21.37], [-1.17, 6.45, 21.93], [-1.17, 1.64, 22.49], [-2.82, 4.11, 22.53], [-1.29, 4.95, 22.79], [-2.57, 2.48, 23.05], [-3.97, 0.04, 23.06], [-1.17, 7.74, 23.06], [-5.4, 2.48, 23.06], [-4.1, 4.88, 23.43], [-16.81, 4.18, 23.62], [-3.97, 1.68, 23.64], [-3.98, 6.46, 24.18], [-1.26, 7.34, 24.76], [-5.33, 6.43, 25.21], [-2.74, 6.68, 25.35], [-0.26, 3.97, 25.28], [-4.07, 1.93, 25.37], [-1.21, 1.1, 25.59], [-0.07, 2.38, 25.73], [-3.41, 3.27, 26.5], [-11.27, 0.75, 6.94], [-14.2, 2.34, 7.57], [-15.24, 1.05, 7.08], [-12.57, 1.63, 7.41], [-14.65, 3.83, 7.22], [-16.76, 6.88, 7.43], [-13.89, 6.31, 7.79], [-15.16, 7.31, 8.04], [-12.39, 6.42, 8.55], [-12.43, 1.58, 9.23], [-14.18, 4.72, 8.53], [-12.49, 4.86, 9.23], [-13.95, 2.3, 9.38], [-15.26, 7.73, 9.71], [-12.38, 7.7, 9.73], [-16.67, 2.43, 9.72], [-15.37, 4.97, 9.85], [-11.26, 4.11, 10.16], [-15.24, 1.61, 10.24], [-15.22, 6.41, 10.8], [-12.4, 7.4, 11.4], [-16.62, 6.51, 11.82], [-13.82, 6.5, 11.8], [-11.54, 3.87, 11.89], [-15.31, 1.69, 11.97], [-12.5, 1.16, 12.27], [-11.23, 2.3, 12.54], [-11.23, 5.22, 12.93], [-14.04, 1.35, 13.09], [-14.04, 6.17, 13.48], [-15.31, 5.03, 13.75], [-12.5, 5.56, 14.05], [-14.35, 7.74, 14.13], [-16.62, 2.66, 14.23], [-13.82, 2.63, 14.25], [-15.2, 3.56, 14.66], [-12.39, 2.56, 15.24], [-12.39, 5.5, 15.78], [-14.04, 0.22, 15.81], [-12.5, 1.03, 16.06], [-13.82, 6.32, 16.34], [-15.2, 3.87, 16.36], [-12.39, 3.87, 16.36], [-16.62, 6.32, 16.38], [-15.31, 1.03, 16.67], [-11.23, 0.22, 16.91], [-15.2, 5.5, 16.94], [-15.2, 2.56, 17.48], [-12.39, 3.56, 18.06], [-16.62, 2.63, 18.47], [-13.82, 2.66, 18.5], [-11.54, 0.0, 18.6], [-15.31, 5.56, 18.67], [-12.5, 5.03, 18.98], [-11.23, 6.17, 19.25], [-11.23, 1.35, 19.63], [-14.04, 5.22, 19.8], [-14.04, 2.3, 20.18], [-15.31, 1.16, 20.45], [-12.51, 1.67, 20.76], [-14.34, 3.88, 20.86], [-16.62, 6.53, 20.93], [-13.81, 6.49, 20.97], [-15.2, 7.42, 21.37], [-12.38, 6.45, 21.98], [-12.4, 1.65, 22.49], [-14.02, 4.15, 22.55], [-12.49, 4.94, 22.85], [-13.82, 2.49, 23.06], [-15.2, 0.0, 23.07], [-12.39, 0.02, 23.11], [-16.62, 2.52, 23.05], [-15.26, 4.99, 23.45], [-11.18, 4.11, 23.66], [-15.22, 1.64, 23.55], [-15.21, 6.52, 24.33], [-12.32, 7.44, 24.83], [-16.63, 6.57, 25.33], [-13.91, 6.96, 25.46], [-11.33, 3.85, 25.35], [-15.37, 1.65, 25.28], [-12.41, 1.24, 25.7], [-11.04, 2.3, 25.97], [-14.1, 1.04, 26.27], [-10.01, 3.12, 37.81], [-7.71, 4.77, 37.96], [-13.86, 6.86, 37.45], [-13.63, 1.67, 37.72], [-11.06, 0.84, 37.46], [-8.88, 7.2, 37.2], [-8.13, 1.86, 36.52], [-12.38, 3.78, 36.68], [-11.73, 6.34, 36.15], [-9.44, 4.88, 36.1], [-6.85, 6.68, 35.79], [-6.96, 3.98, 35.64], [-12.75, 0.93, 35.39], [-10.52, 2.45, 35.38], [-9.85, 7.74, 34.72], [-14.04, 5.78, 34.76], [-13.32, 3.29, 34.2], [-11.09, 4.81, 34.13], [-8.59, 2.93, 33.73], [-8.54, 5.67, 33.79], [-5.99, 4.84, 33.4], [-12.21, 7.16, 33.34], [-7.28, 7.74, 32.82], [-11.52, 1.91, 32.77], [-6.58, 2.5, 32.24], [-12.75, 4.82, 32.06], [-10.21, 6.68, 31.76], [-10.21, 3.97, 31.8], [-7.71, 4.87, 31.49], [-13.91, 2.49, 31.33], [-8.95, 1.91, 30.83], [-13.2, 0.01, 30.65], [-8.18, 7.2, 30.23], [-6.0, 1.0, 30.24], [-11.8, 3.02, 29.92], [-12.04, 5.65, 29.54], [-9.45, 4.89, 29.39], [-7.21, 3.35, 29.52], [-6.29, 5.81, 28.94], [-10.49, 7.73, 29.12], [-9.83, 2.52, 28.18], [-7.49, 1.13, 28.15], [-13.77, 6.56, 27.62], [-13.35, 3.93, 27.9], [-11.15, 5.1, 26.84], [-8.5, 6.53, 27.77], [-12.33, 1.33, 27.97], [-7.39, 4.18, 26.86], [-1.59, 7.0, 37.81], [-16.13, 0.9, 37.96], [-5.44, 2.98, 37.45], [-5.21, 5.54, 37.72], [-2.64, 4.72, 37.46], [-0.46, 3.32, 37.2], [-16.55, 5.73, 36.52], [-3.96, 7.66, 36.68], [-3.31, 2.47, 36.15], [-1.02, 1.0, 36.1], [-15.27, 2.81, 35.79], [-15.38, 0.11, 35.64], [-4.33, 4.8, 35.39], [-2.1, 6.33, 35.38], [-1.43, 3.87, 34.72], [-5.62, 1.91, 34.76], [-4.9, 7.16, 34.2], [-2.67, 0.94, 34.13], [-0.17, 6.81, 33.73], [-0.12, 1.8, 33.79], [-14.41, 0.97, 33.4], [-3.79, 3.29, 33.34], [-15.7, 3.87, 32.82], [-3.1, 5.78, 32.77], [-14.98, 6.32, 32.18], [-4.31, 0.96, 32.17], [-1.8, 2.77, 31.8], [-1.81, 0.06, 31.82], [-16.09, 0.9, 31.46], [-5.45, 6.38, 31.41], [-0.59, 5.74, 30.84], [-4.72, 3.87, 30.89], [-16.65, 3.24, 30.28], [-14.55, 4.8, 30.0], [-3.43, 6.74, 29.88], [-3.47, 1.74, 29.79], [-1.01, 0.89, 29.51], [-15.69, 7.06, 29.3], [-14.77, 1.78, 28.87], [-2.23, 3.88, 28.8], [-1.51, 6.38, 28.26], [-16.62, 5.05, 26.92], [-5.09, 3.16, 28.31], [-4.97, 0.2, 28.08], [-2.67, 0.88, 27.04], [-0.22, 2.63, 27.98], [-4.14, 5.92, 26.77], [-16.65, 0.18, 27.0]], "largest_force_eV_per_A": 0.039}, "notes_on_the_results": {"warnings": ["Alone, the slab of Si₃N₄ has states deep in its gap, as a face that isn't fully reconstructed does. Its bare levels, the dipole and the work may therefore be far from a real surface's, and so may the line-up where the crystals hardly bond.", "The joined cell has rearranged, moving an atom of Si in Si₃N₄ by 2.0 Å and an atom of Ti in Ti₅Si₃ by 1.5 Å, and another search could end elsewhere.", "The crystals have begun to react or mix, and the values include that. These atoms have lost at least half of their shortest bonds to their own crystal, and are bonded to the other: 1 Si of Si₃N₄ (from N to Ti)."]}, "run_times": ["structure search with the learned potential PET-MAD and D3 (348 atoms): 2,997 s on 16 vCPUs (AMD EPYC).", "r²SCAN+rVV10 potentials and edges of a bulk crystal in our DFT code (28 atoms): 8 s on 16 vCPUs (AMD EPYC).", "HSE06 band edges of a bulk crystal in our DFT code (28 atoms): 12 s on 16 vCPUs (AMD EPYC).", "r²SCAN+rVV10 relaxation of a slab in our DFT code, 7 runs (96 to 348 atoms): 153 to 1,909 s each on 16 vCPUs (AMD EPYC, Intel Xeon).", "r²SCAN+rVV10 single point of a slab in our DFT code, 3 runs (348 atoms): 366 to 428 s each on 60 vCPUs (AMD EPYC, Intel Xeon).", "r²SCAN+rVV10 single point of a slab in our DFT code, 4 runs (96 to 252 atoms): 68 to 223 s each on 16 vCPUs (AMD EPYC)."]}